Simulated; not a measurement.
{"formula": "Y3Ni4", "space_group": "Immm", "property": "Bader charges", "method": {"name": "r²SCAN, with Bader's analysis of the density", "program": "our DFT code", "known_error": "In our tests on over 100 crystals, our DFT code's and VASP's mean charges of an element differed by 0.01 e in the median, and by about 0.3 e at most, in perchlorates, where our DFT code's match a calculation with all the electrons."}, "notes": ["Sites are numbered by element in the order of the structure's list, and are given only where an element's atoms differ by 0.05 e or more.", "A Bader charge is not an oxidation state: in a salt it's usually smaller, and in an alloy it also counts how the atoms share the space.", "Our own script averages the atoms' charges, and gives any maximum of the density on a bond between two like atoms of a non-metal or metalloid to those atoms.", "Electrons between the atoms, as in an electride, count as an atom's unless the density has a maximum there."], "caution": "The crystal's structure or ground state is in some doubt; see the notes after the results.", "structure": {"cell": {"a": 3.89, "b": 3.935, "c": 17.2}, "sites": [["Y", "2a", 0, 0, 0], ["Y", "4j", 0.5, 0, 0.3167], ["Ni", "4i", 0, 0, 0.434], ["Ni", "4j", 0.5, 0, 0.1401]], "relaxed_in": "r²SCAN", "starting_structure": "a guess, made by putting other elements into another crystal's structure, and relaxing or resizing it with learned potentials"}, "values": {"mean_charges_e": {"Y": 1.57, "Ni": -1.18}, "charges_of_unlike_sites_e": {"Y1": 1.7, "Y2": 1.51, "Ni1": -0.97, "Ni2": -1.39}, "mean_basin_volumes_Å3": {"Y": 16.4, "Ni": 20.6}}, "ground_state": {"method": "r²SCAN", "program": "our DFT code", "energy_above_hull_meV_per_atom": 8, "magnetic_order": "none"}, "notes_on_the_results": {"notes": ["The remaining notes are on the crystal's structure and ground state.", "Learned potentials relaxed some other structures of this formula and put them higher, and DFT didn't calculate them, so one may still be lower."]}, "run_times": {"this_property": ["Our DFT code, r²SCAN single point with Bader charges (7 atoms, 675 k-points): 38 s on 4 vCPUs (AMD EPYC)."]}}